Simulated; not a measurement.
{"property": "how strain changes a point defect's energies", "host": "rutile GeO2", "formula": "GeO2", "defect": "Zn on a site of Ge", "symbol": "Zn_Ge", "method": "Plane-wave PAW DFT, in a supercell of 144 sites with one k-point away from Γ, Gaussian smearing of 0.01 eV and no symmetry, at 0 K and without vibrations, dispersion or spin–orbit coupling. Each charge starts from its own lowest site, structure and spin, which a search of many sites, rebonded shapes and random moves had found in r²SCAN and HSE06, without strain. HSE06 relaxed the atoms to 0.005 eV/Å without strain, and to 0.01 at each strain of the series. DD-r²SCAN, r²SCAN and HSEsol each moved the atoms again, without strain. Each method has its own lattice and elastic constants, and its cutoff's middle is 510 eV in HSE06, 570 eV in DD-r²SCAN, 570 eV in r²SCAN and 570 eV in HSEsol. DD-r²SCAN is a dielectric-dependent global hybrid on r²SCAN, whose 24.9% of exact exchange is the inverse of r²SCAN's optical permittivity. G₀W₀ gives only the slope of the host's gap, on r²SCAN's orbitals and lattice and among 4×4×4 k-points, and warned that its gap or screening isn't converged. Each relaxed cell was searched for lower electronic states, with an open shell's net spin held. A strained one starts from the unstrained structure and magnetic order, so another form may come lower under strain. Dipoles come from the stress less the perfect supercell's, averaged over the defect's own symmetry. Charged formation energies have Kumagai and Oba's correction, with r²SCAN's static permittivity and its slope in the strain. Their dipoles take the band edge's own slope, in place of the program's estimated offset.", "known_error": "Against measurements, and as a share of their mean size, HSE06 missed the volumes of 12 dopants in Si, Ge, GaAs and diamond by 20% on average, the pressure shifts of 16 levels in Si, Ge, GaAs and InP by 19%, and the traceless dipoles of 6 defects in Si and diamond by 26%, with every clear sign right. Most of those levels' shifts are largely the band's own. No other host was checked, and so no oxide or nitride.", "definitions": "Strain and stress are positive in tension. The conventional cell's a lies along x and its b in the plane of x and y, and tensors are listed as xx, yy, zz, yz, xz and xy. The elastic dipole is minus the formation energy's slope in the strain, with the atoms' chemical potentials fixed. The relaxation volume is that energy's slope in the pressure, where 1 Å³ is 6.24 meV/GPa. It's the crystal's change of volume at a fixed number of sites. An atom's listed neighbours are only its nearest, and may leave out bonds that are over about a tenth longer. A charged defect's values depend on where its electrons go, and have the Fermi level tied to the valence band's top unless they name the conduction band. Where a strain splits either edge, dipoles and slopes take its mean, while the series takes the highest valence state and the lowest conduction one. Under biaxial strain the crystal is a film on the named plane with a free face, and under uniaxial stress a bar along the named direction with free sides, both by linear elasticity. Planes or directions that are alike in HSE06 are listed apart where another method tells them apart. They may be alike only by chance. Otherwise that method's state has less symmetry, or a slight distortion was averaged away in HSE06, and then which of them is singled out is arbitrary. The values hold only for the printed form and its copies under the host's symmetry. Any form on an unlike site or along an unlike bond wasn't strained, though it can lie close in energy and have slopes of the other sign.", "notes": ["By the search it can also take the charge +1, at which it wasn't strained.", "All the methods share a supercell and k-point that needn't have the host's symmetry. Where an unpaired electron has nearly equal orbitals to choose from, that can pick one or turn the dipole.", "r²SCAN has no value for the charge 0, since its spin was shared out differently.", "In HSE06 a first series tipped the charge 0 into a form that is 0.11 eV lower even without strain, and all its values are for that form."], "host_crystal": {"space_group": "P4_2/mnm", "a_b_c_Å": {"HSE06": [4.408, 4.408, 2.861], "DD-r²SCAN": [4.369, 4.369, 2.844], "r²SCAN": [4.412, 4.412, 2.87], "HSEsol": [4.372, 4.372, 2.849]}, "volume_per_atom_Å3": {"HSE06": 9.27, "DD-r²SCAN": 9.05, "r²SCAN": 9.31, "HSEsol": 9.08}, "bulk_modulus_GPa": {"HSE06": 244, "DD-r²SCAN": 274, "r²SCAN": 241, "HSEsol": 263}, "elastic_constants_in_HSE06_GPa": {"C11": 330, "C12": 179, "C13": 183, "C33": 603, "C44": 158, "C66": 261}, "band_gap_eV": {"HSE06": 3.85, "DD-r²SCAN": 5.43, "r²SCAN": 2.5, "HSEsol": 4.06}, "gap_under_pressure_meV_per_GPa": {"HSE06": 52.8, "DD-r²SCAN": 52.1, "r²SCAN": 51.4, "HSEsol": 51.9, "G₀W₀": 64.3}, "dipole_to_add_per_unit_charge_for_the_conduction_band_in_HSE06_eV": [11.6, 11.6, 20.1, 0.0, 0.0, 0.0]}, "states": [{"charge": 0, "net_spin_μB": 2, "structure_in_HSE06": {"point_group_within_0.04_Å": "mm2", "in_words": "One Zn has 6 O at 1.93 to 2.14 Å, and lies 0.20 Å from a site of Ge, which in the perfect crystal has 6 neighbours at a mean 1.89 Å. The largest moments, in μB, are 0.81 on O and 0.81 on O.", "nearest_atoms_Å": ["Zn 0.00 0.00 0.00", "O 0.77 -0.77 1.59", "O 0.77 -0.77 -1.59", "O -1.57 -1.24 0.00", "O 1.24 1.57 0.00", "O -1.04 1.04 -1.55", "O -1.04 1.04 1.55"]}, "Bader_charges_and_volumes_in_HSE06": "Zn +1.44 e and 7.8 Å³; the perfect host's Ge +2.64 e and 5.9 Å³; the perfect host's O -1.32 e and 11.0 Å³", "elastic_dipole_eV": {"HSE06": [12.9, 12.9, 15.1, 0.0, 0.0, -4.3], "DD-r²SCAN": [14.0, 14.0, 15.8, 0.0, 0.0, -5.5], "HSEsol": [12.8, 11.9, 14.1, 0.0, 0.0, -3.6]}, "relaxation_volume_Å3": {"HSE06": 8.7, "DD-r²SCAN": 8.4, "HSEsol": 7.7}, "slopes_of_the_formation_energy": {"meV_per_%_of_biaxial_strain": {"(0 0 1)": {"HSE06": -166, "DD-r²SCAN": -184, "HSEsol": -160}}, "meV_per_%_of_strain_under_uniaxial_stress": {"[1 0 0]": {"HSE06": -46, "DD-r²SCAN": -48, "HSEsol": -49}, "[0 1 0]": {"HSE06": -46, "DD-r²SCAN": -48, "HSEsol": -35}}}}, {"charge": -1, "net_spin_μB": 1, "structure_in_HSE06": {"point_group_within_0.04_Å": "mmm", "in_words": "One Zn has 6 O at 1.95 to 2.02 Å, and lies on a site of Ge, which in the perfect crystal has 6 neighbours at a mean 1.89 Å. The largest moments, in μB, are 0.21 on Zn, 0.16 on O, 0.16 on O and 0.16 on O.", "nearest_atoms_Å": ["Zn 0.00 0.00 0.00", "O 0.88 -0.88 1.50", "O -0.88 0.88 -1.50", "O -0.88 0.88 1.50", "O 0.88 -0.88 -1.50", "O -1.43 -1.43 0.00", "O 1.43 1.43 0.00"]}, "Bader_charges_and_volumes_in_HSE06": "Zn +1.58 e and 7.3 Å³", "elastic_dipole_eV": {"HSE06": [9.1, 9.1, 6.9, 0.0, 0.0, 4.0], "DD-r²SCAN": [9.6, 9.6, 6.5, 0.0, 0.0, 4.1], "r²SCAN": [8.6, 8.6, 6.7, 0.0, 0.0, 4.0], "HSEsol": [9.0, 9.0, 6.2, 0.0, 0.0, 4.0]}, "relaxation_volume_Å3": {"HSE06": 5.8, "DD-r²SCAN": 5.3, "r²SCAN": 5.5, "HSEsol": 5.2}, "relaxation_volume_with_the_Fermi_level_at_the_conduction_band_Å3": {"HSE06": -2.7, "DD-r²SCAN": -3.1, "r²SCAN": -2.7, "HSEsol": -3.1}, "slopes_of_the_formation_energy": {"meV_per_%_of_biaxial_strain": {"(0 0 1)": {"HSE06": -140, "DD-r²SCAN": -151, "r²SCAN": -130, "HSEsol": -142}}, "meV_per_%_of_strain_under_uniaxial_stress": {"[1 0 0]": {"HSE06": -38, "DD-r²SCAN": -40, "r²SCAN": -34, "HSEsol": -37}}}}, {"charge": -2, "net_spin_μB": 0, "structure_in_HSE06": {"point_group_within_0.1_Å": "mmm", "in_words": "One Zn has 6 O at 2.00 to 2.02 Å, and lies on a site of Ge, which in the perfect crystal has 6 neighbours at a mean 1.89 Å.", "nearest_atoms_Å": ["Zn 0.00 0.00 0.00", "O 0.90 -0.90 1.55", "O -0.90 0.90 -1.55", "O -0.90 0.90 1.55", "O 0.90 -0.90 -1.55", "O -1.43 -1.43 0.00", "O 1.43 1.43 0.00"]}, "Bader_charges_and_volumes_in_HSE06": "Zn +1.44 e and 7.7 Å³", "elastic_dipole_eV": {"HSE06": [12.0, 12.0, 14.4, 0.0, 0.0, 4.5], "DD-r²SCAN": [12.9, 12.9, 14.7, 0.0, 0.0, 4.5], "r²SCAN": [11.5, 11.5, 13.6, 0.0, 0.0, 4.4], "HSEsol": [12.2, 12.2, 13.7, 0.0, 0.0, 4.3]}, "relaxation_volume_Å3": {"HSE06": 8.1, "DD-r²SCAN": 7.7, "r²SCAN": 7.9, "HSEsol": 7.6}, "relaxation_volume_with_the_Fermi_level_at_the_conduction_band_Å3": {"HSE06": -8.8, "DD-r²SCAN": -9.0, "r²SCAN": -8.6, "HSEsol": -9.1}, "slopes_of_the_formation_energy": {"meV_per_%_of_biaxial_strain": {"(0 0 1)": {"HSE06": -153, "DD-r²SCAN": -168, "r²SCAN": -147, "HSEsol": -159}}, "meV_per_%_of_strain_under_uniaxial_stress": {"[1 0 0]": {"HSE06": -42, "DD-r²SCAN": -44, "r²SCAN": -39, "HSEsol": -41}}}}], "levels": [{"transition": "(0/-1)", "above_the_valence_band_eV": {"HSE06": 0.45, "DD-r²SCAN": 1.24, "HSEsol": 0.24}, "growth_of_its_distance_from_the_valence_band_meV_per_GPa": {"HSE06": -18, "DD-r²SCAN": -19, "HSEsol": -16}, "growth_of_its_distance_from_the_conduction_band_meV_per_GPa": {"HSE06": 71, "DD-r²SCAN": 71, "HSEsol": 67}}, {"transition": "(-1/-2)", "above_the_valence_band_eV": {"HSE06": 1.03, "DD-r²SCAN": 1.58, "r²SCAN": 0.61, "HSEsol": 1.06}, "growth_of_its_distance_from_the_valence_band_meV_per_GPa": {"HSE06": 15, "DD-r²SCAN": 15, "r²SCAN": 15, "HSEsol": 15}, "growth_of_its_distance_from_the_conduction_band_meV_per_GPa": {"HSE06": 38, "DD-r²SCAN": 37, "r²SCAN": 37, "HSEsol": 37}}], "agreement_of_the_methods": "Each of the defect's volumes and slopes has 3 to 4 methods. Of the 16 that aren't close to zero, they agree on every sign, and their range is a median 11% of the largest size. They agree on the order of the charges' volumes.", "series_in_HSE06": {"hydrostatic_pressure": {"volume_change_%": [-1.5, 0.0, 1.5], "pressure_GPa": [3.84, 0.0, -3.49], "band_gap_eV": [4.052, 3.854, 3.665], "charge_0": {"change_in_formation_energy_meV": [199, 0, -197], "mean_distance_from_Zn_to_its_6_nearest_O_Å": [2.009, 2.021, 2.033]}, "charge_-1": {"change_in_formation_energy_meV": [133, 0, -132], "mean_distance_from_Zn_to_its_6_nearest_O_Å": [1.96, 1.972, 1.984]}, "charge_-2": {"change_in_formation_energy_meV": [191, 0, -188], "mean_distance_from_Zn_to_its_6_nearest_O_Å": [1.998, 2.01, 2.022]}, "(0/-1)_above_the_valence_band_eV": [0.381, 0.448, 0.513], "(-1/-2)_above_the_valence_band_eV": [1.083, 1.025, 0.968]}, "biaxial_strain_on_(0 0 1)": {"strain_%": [-2.0, -1.0, 0.0, 1.0, 2.0], "stress_GPa": [-8.97, -4.23, 0.0, 3.73, 6.98], "volume_change_per_unit_strain": 1.39, "band_gap_eV": [4.126, 3.977, 3.854, 3.756, 3.685], "rise_of_the_valence_top_beyond_its_mean_slope_meV": [-15, -4, 0, -4, -15], "charge_0": {"change_in_formation_energy_meV": [349, 170, 0, -160, -309], "mean_distance_from_Zn_to_its_6_nearest_O_Å": [2.005, 2.013, 2.021, 2.028, 2.035]}, "charge_-1": {"change_in_formation_energy_meV": [300, 145, 0, -135, -258], "mean_distance_from_Zn_to_its_6_nearest_O_Å": [1.954, 1.963, 1.972, 1.981, 1.989]}, "charge_-2": {"change_in_formation_energy_meV": [341, 164, 0, -150, -284], "mean_distance_from_Zn_to_its_6_nearest_O_Å": [1.992, 2.001, 2.01, 2.019, 2.027]}, "(0/-1)_above_the_valence_band_eV": [0.398, 0.422, 0.448, 0.473, 0.499], "(-1/-2)_above_the_valence_band_eV": [1.067, 1.044, 1.025, 1.01, 0.999]}, "uniaxial_stress_along_[1 0 0]": {"strain_%": [-1.0, 0.0, 1.0], "stress_GPa": [-2.19, 0.0, 2.19], "volume_change_per_unit_strain": 0.38, "band_gap_eV": [3.891, 3.854, 3.829], "rise_of_the_valence_top_beyond_its_mean_slope_meV": [-7, 0, -6], "charge_0": {"change_in_formation_energy_meV": [42, 0, -49], "mean_distance_from_Zn_to_its_6_nearest_O_Å": [2.018, 2.021, 2.023]}, "charge_-1": {"change_in_formation_energy_meV": [43, 0, -34], "mean_distance_from_Zn_to_its_6_nearest_O_Å": [1.97, 1.972, 1.975]}, "charge_-2": {"change_in_formation_energy_meV": [55, 0, -33], "mean_distance_from_Zn_to_its_6_nearest_O_Å": [2.008, 2.01, 2.013]}, "(0/-1)_above_the_valence_band_eV": [0.449, 0.448, 0.462], "(-1/-2)_above_the_valence_band_eV": [1.037, 1.025, 1.026]}}, "run_times": ["HSE06 relaxation and search for lower states of the perfect supercell, in the DFT code (144 atoms): 21 s on one H200.", "HSE06 relaxation and search for lower states, in the DFT code, 4 runs (144 atoms): 29 to 53 s each on one H100.", "HSE06 relaxations and searches for lower states under strain of the perfect supercell, in the DFT code, 2 runs (144 atoms): 35 to 42 s each on one H200.", "HSE06 relaxations and searches for lower states under strain of the perfect supercell, in the DFT code (144 atoms): 75 s on one H100.", "HSE06 relaxations and searches for lower states under strain, in the DFT code, 4 runs (144 atoms): 187 to 272 s each on one H100.", "DD-r²SCAN relaxation and search for lower states of the perfect supercell, in the DFT code (144 atoms): 28 s on one H200.", "DD-r²SCAN relaxation and search for lower states, in the DFT code, 3 runs (144 atoms): 35 to 63 s each on one H100.", "r²SCAN relaxation and search for lower states of the perfect supercell, in the DFT code (144 atoms): 155 s on 8 vCPUs (Intel Xeon).", "r²SCAN relaxation and search for lower states, in the DFT code, 3 runs (144 atoms): 136 to 528 s each on 8 vCPUs (AMD EPYC).", "HSEsol relaxation and search for lower states of the perfect supercell, in the DFT code (144 atoms): 31 s on one H200.", "HSEsol relaxation and search for lower states, in the DFT code, 3 runs (144 atoms): 41 to 80 s each on one H100."]}